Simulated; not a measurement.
{"material": "P2/c ScNbO₄(010) on I-42d CuInSe₂(101)", "family": "junctions of semiconductors and insulators", "design": {"substrate": "CuInSe2", "film": "ScNbO4", "fit": 1}, "method": "One abrupt interface between two stoichiometric slabs in vacuum, at 0 K, with the film strained to the substrate. Indices are on the axes of each space group's standard setting. Each crystal was relaxed beforehand in r²SCAN+rVV10 in VASP. The learned potential PET-MAD ranked its faces and endings, and with D3 chose the arrangement, and but for magnetic metals and some other magnets set the film's thinning and inner displacements and each slab's far face, which DFT holds as they are. r²SCAN+rVV10 in our DFT code (PAW, 480 eV, dipole correction) relaxed up to 6 Å on each side of the interface, and the same atoms of each slab alone, for up to three pairs of endings. The values are those of the pair with the highest work of separation less the cost of its two cuts, which is the potential's less what the bare slabs gain in DFT. Band edges are those of the unstrained bulk crystals in HSE06, plus any spin–orbit shift from r²SCAN in VASP, lined up by the atoms' potentials in each slab's middle, and followed to the interface along any field there.", "check_against_measurements": {"summary": "The valence offsets were compared with published measurements on 103 pairs, whatever face was measured, and the conduction offsets on 40, many of them derived from measured gaps. They were 0.91 and 0.93 eV off (root mean square). Half of the valence offsets were within 0.38 eV, but 19 missed by over 1 eV, and the worst by 3.9 eV. Sorted afterwards, those with a face that is said to be made neutral by a partly filled plane, or with a warning of a field, did no better than predicting no change, and those with a gap of over 6 eV were about 1.2 eV off. The work and the dipole are unchecked. About a fifth of the library was added after this comparison: most of its magnets, ordered alloys and semimetals, every crystal of over 24 atoms, and those with Pr, Nd or a noble gas.", "properties": {"valence offset": {"bar": "missed, with a mean error in a change of 0.92 eV, against a bar of 0.35 and 1.76 for predicting no change", "least_change_taken_as_resolved": "0.95 eV"}, "conduction offset": {"bar": "missed, with a mean error in a change of 0.70 eV, against a bar of 0.35 and 1.42 for predicting no change", "least_change_taken_as_resolved": "0.95 eV"}}}, "known_limit": "Our DFT code often warns that a k-mesh, which is shifted off Γ, lacks the crystal's symmetry. For 107 bulk crystals with that warning, the HSE06 gaps were within 0.1 eV of VASP's. Its effect on the slabs is untested.", "warnings": ["Nothing tests how far the two crystals would react in time, or whether this interface could be grown. Other faces, endings or oxygen contents can give very different values."], "caution": "Some of these results are doubtful; see the notes after them.", "substrate": {"formula": "CuInSe2", "space_group": "I-42d", "lattice_lengths_A": [5.786, 5.786, 11.613], "face": "(101)", "cells_in_the_ending": 1, "outer_planes_before_relaxing": "Cu, Se at 0.6 Å, Cu at 1.3 Å, Se at 1.8 Å", "on_the_relaxed_bare_face": "each element's outermost atom lies at a depth of 0.0 Å for Se, 0.7 Å for Cu and 2.2 Å for In", "hse06_gap_eV": 0.74, "r2scan_rvv10_gap_without_spin_orbit_coupling_eV": 0.03, "spin_orbit_coupling_included": true, "bare_ionisation_energy_eV": 5.59, "bare_electron_affinity_eV": 4.85}, "film": {"formula": "ScNbO4", "space_group": "P2/c", "lattice_lengths_A": [4.818, 5.673, 5.089], "face": "(010)", "cells_in_the_ending": 1, "outer_planes_before_relaxing": "O₂, Sc at 0.4 Å, Nb at 1.2 Å, O₂ at 1.6 Å", "on_the_relaxed_bare_face": "each element's outermost atom lies at a depth of 0.0 Å for O, 0.5 Å for Sc and 1.1 Å for Nb", "note": "The lattice lengths are the unstrained crystal's, and the bare levels the strained film's.", "hse06_gap_eV": 5.14, "r2scan_rvv10_gap_without_spin_orbit_coupling_eV": 4.0, "spin_orbit_coupling_included": true, "bare_ionisation_energy_eV": 7.76, "bare_electron_affinity_eV": 2.62}, "fit": "3 cells of ScNbO₄(010) on 2 of CuInSe₂(101), with [10-1] along [11-1], in 75.1 Å² and 224 atoms; the film is strained by +4.0% and −1.8% in the plane and −0.2% along its normal", "values": {"valence_offset_eV": -2.64, "conduction_offset_eV": 1.75, "work_of_separation_J_per_m2": 0.51, "shortest_distance_across_A": 1.96, "interface_dipole_eV": -0.48, "alignment": "straddling (type I), with the lower conduction edge in CuInSe₂ and the higher valence edge in CuInSe₂"}, "standard_errors": {}, "definitions": {"valence_offset_eV": "The film's valence edge less the substrate's.", "conduction_offset_eV": "The film's conduction edge less the substrate's.", "work_of_separation_J_per_m2": "The energy to part the interface into two relaxed slabs, with the film still strained.", "shortest_distance_across_A": "The shortest distance between an atom of the substrate and one of the film.", "interface_dipole_eV": "How far joining raises the film's levels against the substrate's, from where a common vacuum level puts them."}, "search": ["the learned potential PET-MAD, with D3's dispersion, relaxed 32 placings of 2 pairs of endings, and has a work of separation of 0.54 J/m² for this one", "CuInSe₂ ends, before relaxing and in one cell of its face, in Cu, Se at 0.6 Å, Cu at 1.3 Å, Se at 1.8 Å", "ScNbO₄ ends, before relaxing and in one cell of its face, in O₂, Sc at 0.4 Å, Nb at 1.2 Å, O₂ at 1.6 Å"], "other_endings": ["in the same DFT with CuInSe₂ ending in Se, In at 0.8 Å, Se at 1.5 Å, In at 2.1 Å, which ranks 0.11 J/m² behind: valence offset −2.31 eV, conduction offset +2.08 eV, dipole −0.21 eV and work of separation 0.40 J/m², with a bare ionisation energy of 5.66 eV for CuInSe₂ and O–In nearest across (its joined cell's furthest atom, of In, moved 1.01 Å)"], "bonding": "shortest distance across 1.96 Å (O–Cu, the film's atom first); contacts within 1.17 times their covalent radii and 0.7 Å of both atoms' shortest: O–Cu 4.0 per nm² at 1.96–2.13 Å, Sc–Se 2.7 per nm² at 2.79–2.80 Å", "structure": {"cell_A": [[-2.893, 6.487, 0.0], [-8.679, -6.487, 0.0], [0.0, 0.0, 61.44]], "symbols": "Se In Se In Se Cu Se Cu Se In Se In Se Cu Se Cu Se In Se In Se Cu Se Cu Se In Se In Se Cu Se Cu Se In Se In Se Cu Se Cu Se In Se In Se Cu Se Cu Se In Se In Se Cu Se Cu Se In Se In Se Cu Se Cu Se In Se In Se Cu Se Cu Se In Se In Se Cu Se Cu O O Sc Nb O O O O Nb Sc O O O O Sc Nb O O O O Nb Sc O O O O Sc Nb O O O O Nb Sc O O O O Sc Nb O O O O Nb Sc O O O O Sc Nb O O O O Nb Sc O O O O Sc Nb O O O O Nb Sc O O O O Sc Nb O O O O Nb Sc O O O O Sc Nb O O O O Nb Sc O O O O Sc Nb O O O O Nb Sc O O O O Sc Nb O O O O Nb Sc O O O O Sc Nb O O O O Nb Sc O O O O Sc Nb O O O O Nb Sc O O", "substrate_atoms": 80, "positions_from_the_learned_potential_A": [[-7.29, -0.69, 6.67], [-2.46, 1.17, 8.05], [-9.86, -3.13, 7.84], [-2.87, 5.16, 8.61], [-4.47, 0.78, 9.57], [-8.82, -3.77, 9.9], [-7.39, -1.92, 10.61], [-2.88, 0.03, 11.24], [-1.46, 1.92, 11.77], [-2.89, 3.94, 12.56], [-9.95, -0.6, 13.21], [-8.68, -5.14, 13.85], [-7.23, -3.12, 14.66], [-8.68, -1.25, 15.15], [-1.62, 0.69, 15.8], [-2.89, 2.64, 16.44], [-10.13, -1.99, 16.93], [-8.68, -6.45, 17.74], [-4.16, 1.98, 18.39], [-8.68, -2.56, 19.03], [-7.23, -0.54, 19.84], [-2.89, 1.33, 20.33], [-1.62, 3.27, 20.98], [-2.89, 5.22, 21.62], [-4.34, 0.59, 22.11], [-8.68, -3.87, 22.92], [-7.06, -1.93, 23.56], [-2.89, 0.02, 24.21], [-1.45, 2.04, 25.02], [-2.89, 3.91, 25.51], [-10.3, -0.64, 26.15], [-8.63, -5.15, 26.77], [-4.4, 3.2, 27.22], [-8.62, -1.26, 28.07], [-1.36, 0.66, 28.6], [-2.86, 2.68, 29.25], [-10.16, -1.78, 30.1], [-5.33, 0.25, 30.32], [-4.23, 2.08, 31.29], [-9.24, -3.18, 31.71], [-1.51, -0.69, 6.67], [-8.24, 1.17, 8.05], [-6.97, 3.36, 7.84], [-5.76, -1.33, 8.61], [-10.25, 0.78, 9.57], [-5.93, 2.71, 9.9], [-4.49, 4.57, 10.61], [-8.66, 0.03, 11.24], [-7.24, 1.92, 11.77], [-5.79, -2.54, 12.56], [-4.16, -0.6, 13.21], [-5.79, 1.35, 13.85], [-4.34, 3.37, 14.66], [-2.89, -1.25, 15.15], [-7.41, 0.69, 15.8], [-5.79, -3.85, 16.44], [-4.34, -1.99, 16.93], [-5.79, 0.04, 17.74], [-7.06, -4.51, 18.39], [-5.79, 3.93, 19.03], [-1.45, -0.54, 19.84], [-8.68, 1.33, 20.33], [-4.51, -3.22, 20.98], [-5.79, -1.27, 21.62], [-10.13, 0.59, 22.11], [-5.79, 2.62, 22.92], [-4.16, 4.56, 23.56], [-8.68, 0.02, 24.21], [-7.23, 2.04, 25.02], [-5.79, -2.58, 25.51], [-4.51, -0.64, 26.15], [-5.81, 1.28, 26.82], [-7.19, -3.31, 27.33], [-2.96, -1.33, 28.14], [-7.06, 0.7, 28.79], [-5.85, -3.9, 29.52], [-4.35, -1.88, 30.32], [-8.46, -6.25, 30.24], [-7.42, -4.57, 31.43], [-5.68, 3.81, 32.07], [-3.94, 4.2, 54.77], [-9.83, -1.04, 54.77], [-1.1, 1.58, 54.22], [-2.55, 4.82, 53.71], [-1.52, 3.18, 53.2], [-7.43, -2.19, 53.2], [-9.85, -1.13, 52.0], [-3.9, 4.28, 52.0], [-8.81, -2.75, 51.56], [-10.25, 0.49, 50.79], [-7.53, -1.95, 50.44], [-1.4, 2.94, 50.44], [-3.79, 4.01, 49.12], [-9.96, -0.86, 49.12], [-1.09, 1.58, 48.8], [-2.54, 4.82, 47.97], [-1.45, 3.2, 47.58], [-7.48, -2.21, 47.58], [-9.89, -1.13, 46.34], [-3.85, 4.28, 46.34], [-8.81, -2.75, 45.95], [-10.25, 0.49, 45.12], [-7.55, -1.94, 44.81], [-1.38, 2.93, 44.8], [-3.79, 4.01, 43.46], [-9.96, -0.86, 43.46], [-1.09, 1.58, 43.14], [-2.54, 4.82, 42.31], [-1.45, 3.2, 41.92], [-7.48, -2.21, 41.92], [-9.89, -1.13, 40.68], [-3.85, 4.28, 40.68], [-8.81, -2.75, 40.29], [-10.25, 0.49, 39.46], [-7.55, -1.94, 39.15], [-1.38, 2.93, 39.14], [-3.79, 4.02, 37.8], [-9.95, -0.86, 37.79], [-1.09, 1.57, 37.48], [-2.53, 4.81, 36.66], [-1.46, 3.21, 36.23], [-7.48, -2.2, 36.28], [-9.82, -1.07, 35.0], [-3.84, 4.26, 35.0], [-8.73, -2.67, 34.59], [-10.19, 0.56, 33.9], [-7.36, -2.01, 33.53], [-1.44, 3.15, 33.45], [-5.87, -0.13, 54.77], [-3.08, 1.12, 54.77], [-5.93, 3.74, 54.22], [-4.48, 0.49, 53.71], [-3.44, -1.14, 53.2], [-0.68, -0.03, 53.2], [-3.1, 1.03, 52.0], [-5.83, -0.04, 52.0], [-2.06, -0.58, 51.56], [-3.5, 2.66, 50.79], [-0.78, 0.21, 50.44], [-3.33, -1.38, 50.44], [-5.72, -0.31, 49.12], [-3.21, 1.31, 49.12], [-5.91, 3.74, 48.8], [-4.47, 0.5, 47.97], [-3.37, -1.13, 47.58], [-0.73, -0.04, 47.58], [-3.14, 1.04, 46.34], [-5.78, -0.04, 46.34], [-2.05, -0.58, 45.95], [-3.5, 2.66, 45.12], [-0.8, 0.22, 44.81], [-3.31, -1.39, 44.8], [-5.72, -0.31, 43.46], [-3.21, 1.31, 43.46], [-5.91, 3.74, 43.14], [-4.47, 0.5, 42.31], [-3.37, -1.13, 41.92], [-0.73, -0.04, 41.92], [-3.14, 1.04, 40.68], [-5.78, -0.04, 40.68], [-2.05, -0.58, 40.29], [-3.5, 2.66, 39.46], [-0.8, 0.22, 39.15], [-3.31, -1.39, 39.14], [-5.73, -0.32, 37.82], [-3.17, 1.29, 37.8], [-5.91, 3.74, 37.49], [-4.45, 0.47, 36.69], [-3.41, -1.14, 36.23], [-0.73, -0.06, 36.23], [-3.09, 1.03, 34.98], [-5.78, -0.06, 35.05], [-1.98, -0.57, 34.54], [-3.45, 2.64, 33.93], [-0.66, 0.07, 33.45], [-3.36, -1.31, 33.41], [-7.8, -4.45, 54.77], [-5.01, -3.21, 54.77], [-7.86, -0.59, 54.22], [-6.41, -3.83, 53.71], [-8.27, 1.02, 53.2], [-5.5, 2.13, 53.2], [-5.03, -3.3, 52.0], [-7.76, -4.37, 52.0], [-6.88, 1.58, 51.56], [-5.43, -1.67, 50.79], [-5.6, 2.37, 50.44], [-8.15, 0.78, 50.44], [-7.65, -4.64, 49.12], [-5.14, -3.02, 49.12], [-7.84, -0.59, 48.8], [-6.4, -3.83, 47.97], [-8.2, 1.04, 47.58], [-5.55, 2.12, 47.58], [-5.07, -3.29, 46.34], [-7.71, -4.37, 46.34], [-6.88, 1.58, 45.95], [-5.43, -1.67, 45.12], [-5.62, 2.39, 44.81], [-8.13, 0.77, 44.8], [-7.65, -4.64, 43.46], [-5.14, -3.02, 43.46], [-7.84, -0.59, 43.14], [-6.4, -3.83, 42.31], [-8.2, 1.04, 41.92], [-5.55, 2.12, 41.92], [-5.07, -3.29, 40.68], [-7.71, -4.37, 40.68], [-6.88, 1.58, 40.29], [-5.43, -1.67, 39.46], [-5.62, 2.39, 39.15], [-8.13, 0.77, 39.14], [-7.68, -4.63, 37.81], [-5.13, -3.03, 37.82], [-7.84, -0.58, 37.52], [-6.4, -3.82, 36.7], [-8.22, 1.05, 36.31], [-5.52, 2.09, 36.34], [-5.07, -3.26, 35.08], [-7.72, -4.37, 35.02], [-6.9, 1.56, 34.67], [-5.36, -1.65, 34.03], [-5.58, 2.39, 33.67], [-8.16, 0.87, 33.54]], "relaxed_positions_A": [[-7.29, -0.69, 6.67], [-2.46, 1.17, 8.05], [-9.86, -3.13, 7.84], [-2.87, 5.16, 8.61], [-4.47, 0.78, 9.57], [-8.82, -3.77, 9.9], [-7.39, -1.92, 10.61], [-2.88, 0.03, 11.24], [-1.46, 1.92, 11.77], [-2.89, 3.94, 12.56], [-9.95, -0.6, 13.21], [-8.68, -5.14, 13.85], [-7.23, -3.12, 14.66], [-8.68, -1.25, 15.15], [-1.62, 0.69, 15.8], [-2.89, 2.64, 16.44], [-10.13, -1.99, 16.93], [-8.68, -6.45, 17.74], [-4.16, 1.98, 18.39], [-8.68, -2.56, 19.03], [-7.23, -0.54, 19.84], [-2.89, 1.33, 20.33], [-1.62, 3.27, 20.98], [-2.89, 5.22, 21.62], [-4.34, 0.59, 22.11], [-8.68, -3.87, 22.92], [-7.06, -1.93, 23.56], [-2.89, 0.02, 24.21], [-1.45, 2.04, 25.02], [-2.89, 3.91, 25.51], [-10.3, -0.64, 26.15], [-8.64, -5.16, 26.76], [-4.39, 3.19, 27.23], [-8.61, -1.26, 28.06], [-1.36, 0.64, 28.59], [-2.85, 2.67, 29.25], [-10.14, -1.79, 30.11], [-5.34, 0.24, 30.33], [-4.23, 2.08, 31.29], [-9.25, -3.21, 31.71], [-1.51, -0.69, 6.67], [-8.24, 1.17, 8.05], [-6.97, 3.36, 7.84], [-5.76, -1.33, 8.61], [-10.25, 0.78, 9.57], [-5.93, 2.71, 9.9], [-4.49, 4.57, 10.61], [-8.66, 0.03, 11.24], [-7.24, 1.92, 11.77], [-5.79, -2.54, 12.56], [-4.16, -0.6, 13.21], [-5.79, 1.35, 13.85], [-4.34, 3.37, 14.66], [-2.89, -1.25, 15.15], [-7.41, 0.69, 15.8], [-5.79, -3.85, 16.44], [-4.34, -1.99, 16.93], [-5.79, 0.04, 17.74], [-7.06, -4.51, 18.39], [-5.79, 3.93, 19.03], [-1.45, -0.54, 19.84], [-8.68, 1.33, 20.33], [-4.51, -3.22, 20.98], [-5.79, -1.27, 21.62], [-10.13, 0.59, 22.11], [-5.79, 2.62, 22.92], [-4.16, 4.56, 23.56], [-8.68, 0.02, 24.21], [-7.23, 2.04, 25.02], [-5.79, -2.58, 25.51], [-4.51, -0.64, 26.15], [-5.8, 1.29, 26.81], [-7.2, -3.32, 27.32], [-2.98, -1.35, 28.14], [-7.06, 0.71, 28.79], [-5.87, -3.91, 29.52], [-4.36, -1.9, 30.34], [-8.47, -6.29, 30.21], [-7.44, -4.62, 31.42], [-5.73, 3.79, 32.07], [-3.92, 4.21, 54.78], [-9.82, -1.03, 54.78], [-1.09, 1.59, 54.23], [-2.53, 4.83, 53.72], [-1.5, 3.19, 53.21], [-7.41, -2.18, 53.21], [-9.83, -1.12, 52.01], [-3.89, 4.29, 52.01], [-8.79, -2.73, 51.57], [-10.23, 0.5, 50.8], [-7.51, -1.94, 50.44], [-1.38, 2.95, 50.44], [-3.78, 4.02, 49.12], [-9.94, -0.85, 49.12], [-1.07, 1.59, 48.81], [-2.52, 4.83, 47.98], [-1.43, 3.21, 47.59], [-7.46, -2.2, 47.59], [-9.87, -1.12, 46.35], [-3.84, 4.29, 46.35], [-8.79, -2.74, 45.96], [-10.23, 0.5, 45.13], [-7.53, -1.93, 44.81], [-1.36, 2.94, 44.81], [-3.78, 4.02, 43.46], [-9.94, -0.85, 43.46], [-1.07, 1.59, 43.15], [-2.52, 4.83, 42.32], [-1.43, 3.21, 41.93], [-7.46, -2.2, 41.93], [-9.87, -1.12, 40.69], [-3.84, 4.29, 40.69], [-8.79, -2.74, 40.3], [-10.23, 0.5, 39.47], [-7.53, -1.93, 39.15], [-1.36, 2.94, 39.15], [-3.77, 4.03, 37.81], [-9.93, -0.85, 37.81], [-1.07, 1.59, 37.47], [-2.51, 4.82, 36.66], [-1.44, 3.22, 36.25], [-7.47, -2.19, 36.29], [-9.82, -1.06, 35.01], [-3.83, 4.26, 35.01], [-8.73, -2.67, 34.6], [-10.19, 0.57, 33.89], [-7.37, -2.01, 33.54], [-1.43, 3.15, 33.46], [-5.85, -0.12, 54.78], [-3.07, 1.13, 54.78], [-5.91, 3.75, 54.23], [-4.46, 0.5, 53.72], [-3.43, -1.13, 53.21], [-0.66, -0.02, 53.21], [-3.08, 1.04, 52.01], [-5.81, -0.03, 52.01], [-2.04, -0.57, 51.57], [-3.48, 2.67, 50.8], [-0.76, 0.22, 50.44], [-3.31, -1.37, 50.44], [-5.7, -0.3, 49.12], [-3.19, 1.32, 49.12], [-5.9, 3.75, 48.81], [-4.45, 0.51, 47.98], [-3.36, -1.12, 47.59], [-0.71, -0.03, 47.59], [-3.12, 1.05, 46.35], [-5.77, -0.03, 46.35], [-2.04, -0.57, 45.96], [-3.48, 2.67, 45.13], [-0.78, 0.24, 44.81], [-3.29, -1.38, 44.81], [-5.7, -0.3, 43.46], [-3.19, 1.32, 43.46], [-5.9, 3.75, 43.15], [-4.45, 0.51, 42.32], [-3.36, -1.12, 41.93], [-0.71, -0.03, 41.93], [-3.12, 1.05, 40.69], [-5.77, -0.03, 40.69], [-2.04, -0.57, 40.3], [-3.48, 2.67, 39.47], [-0.78, 0.24, 39.15], [-3.29, -1.38, 39.15], [-5.7, -0.31, 37.82], [-3.16, 1.3, 37.81], [-5.89, 3.75, 37.48], [-4.43, 0.49, 36.68], [-3.39, -1.14, 36.24], [-0.71, -0.05, 36.25], [-3.08, 1.04, 34.99], [-5.76, -0.05, 35.04], [-1.97, -0.58, 34.55], [-3.45, 2.65, 33.91], [-0.65, 0.08, 33.48], [-3.35, -1.3, 33.43], [-7.78, -4.44, 54.78], [-5.0, -3.2, 54.78], [-7.84, -0.58, 54.23], [-6.39, -3.82, 53.72], [-8.25, 1.03, 53.21], [-5.48, 2.14, 53.21], [-5.01, -3.29, 52.01], [-7.74, -4.36, 52.01], [-6.86, 1.59, 51.57], [-5.41, -1.66, 50.8], [-5.59, 2.38, 50.44], [-8.13, 0.79, 50.44], [-7.63, -4.63, 49.12], [-5.12, -3.01, 49.12], [-7.83, -0.58, 48.81], [-6.38, -3.82, 47.98], [-8.18, 1.05, 47.59], [-5.53, 2.13, 47.59], [-5.05, -3.28, 46.35], [-7.69, -4.36, 46.35], [-6.86, 1.59, 45.96], [-5.41, -1.66, 45.13], [-5.6, 2.4, 44.81], [-8.12, 0.78, 44.81], [-7.63, -4.63, 43.46], [-5.12, -3.01, 43.46], [-7.83, -0.58, 43.15], [-6.38, -3.82, 42.32], [-8.18, 1.05, 41.93], [-5.53, 2.13, 41.93], [-5.05, -3.28, 40.69], [-7.69, -4.36, 40.69], [-6.86, 1.59, 40.3], [-5.41, -1.66, 39.47], [-5.6, 2.4, 39.15], [-8.12, 0.78, 39.15], [-7.66, -4.62, 37.82], [-5.12, -3.02, 37.83], [-7.83, -0.57, 37.51], [-6.39, -3.81, 36.7], [-8.2, 1.06, 36.32], [-5.51, 2.1, 36.35], [-5.08, -3.25, 35.07], [-7.72, -4.36, 35.03], [-6.9, 1.57, 34.68], [-5.36, -1.64, 33.99], [-5.59, 2.4, 33.68], [-8.16, 0.87, 33.55]], "largest_force_eV_per_A": 0.065}, "notes_on_the_results": {"warnings": ["r²SCAN all but closes CuInSe₂'s gap, so its edges are less sure.", "Alone, the slab of CuInSe₂ has rearranged, moving an atom of Cu by 1.2 Å. Its bare levels are that slab's, and the work is measured against it."]}, "run_times": ["structure search with the learned potential PET-MAD and D3 (224 atoms): 458 s on 16 vCPUs (AMD EPYC).", "r²SCAN+rVV10 potentials and edges of a bulk crystal in our DFT code, 2 runs (8 to 12 atoms): 5 to 10 s each on 16 vCPUs (AMD EPYC).", "HSE06 band edges of a bulk crystal in our DFT code, 2 runs (8 to 12 atoms): 7 to 13 s each on 16 vCPUs (AMD EPYC).", "r²SCAN+rVV10 relaxation of a slab in our DFT code, 5 runs (80 to 224 atoms): 43 to 2,053 s each on 16 vCPUs (AMD EPYC, Intel Xeon).", "r²SCAN+rVV10 single point of a slab in our DFT code, 5 runs (80 to 224 atoms): 65 to 649 s each on 16 vCPUs (AMD EPYC, Intel Xeon)."]}